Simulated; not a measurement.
{"formula": "Ra3Cr2H12", "space_group": "P-3m1", "property": "magnetic ground state among collinear orders", "method": {"name": "r²SCAN", "program": "dft", "known_error": "On insulators without a U in our tests, it told rightly whether a magnet has a net moment or is an antiferromagnet in 124 of 135, missed measured ordered moments by 0.4 μB on average, and gave an order to 9 of 22 that really have none."}, "notes": ["The moments are spins alone, and a site's is that within a sphere whose radius is about 0.4 of its atom's shortest bond.", "The values with spin–orbit coupling rest on a further run, with no atom moved and the spins started along c. All the others leave it out.", "Nearly all the compounds of Ra from which the hull is built are copies of like elements' compounds, so a missing competing phase is likelier than usual."], "caution": "Some of these results are doubtful; see the notes after them.", "values": {"magnetic_order": "antiferromagnetic", "kind_of_order_is_decided_in_this_method": true, "net_moment_μB_per_formula_unit": 0.0, "site_moments_μB": {"Cr": [2.09, -2.09]}, "with_spin_orbit": {"sizes_of_spin_moments_μB": {"Cr": 2.09}}, "without_it_on_the_same_k_points": {"sizes_of_spin_moments_μB": {"Cr": 2.09}}, "list_of_orders": [{"order": "the ground state's order (spins opposed in 1/3 of the Cr–Cr pairs at 5.54 Å and 2/3 at 5.86 Å)", "energy_meV_per_magnetic_atom": -0.7}, {"order": "spins opposed in 1/3 of the Cr–Cr pairs at 5.54 Å and 1/3 at 5.86 Å", "energy_meV_per_magnetic_atom": -0.5}, {"order": "spins opposed in none of the Cr–Cr pairs at 5.54 Å and all at 5.86 Å", "energy_meV_per_magnetic_atom": -0.4}, {"order": "parallel spins", "energy_meV_per_magnetic_atom": 0}, {"order": "spins opposed in all of the Cr–Cr pairs at 5.54 Å and all at 5.86 Å", "energy_meV_per_magnetic_atom": 1.1}]}, "structure": {"cell": {"a": 5.602, "c": 9.383}, "sites": [["Ra", "1a", 0, 0, 0], ["Ra", "2d", "1/3", "2/3", 0.3631], ["Cr", "2d", "1/3", "2/3", 0.7602], ["H", "6i", 0.1907, 0.8093, 0.6479], ["H", "6i", 0.4816, 0.5184, 0.8609]], "relaxed_in": "r²SCAN", "starting_structure": "a guess, made by putting other elements into a known structure and scaling its cell"}, "ground_state": {"method": "r²SCAN", "program": "dft", "energy_above_hull_meV_per_atom": 0}, "notes_on_the_results": {"notes": ["By their coarse meshes of k-points, the list's energies can be several meV off.", "Spins are opposed in 1/3 of the Cr–Cr pairs at 5.54 Å and in 2/3 at 5.60 Å.", "This is the lowest state found from nine collinear starts. The list's distances and energies, per Cr, are from rougher runs with fewer k-points, on the structure relaxed from parallel spins. With the full k-points, and relaxed only where that promised a gain, this state lies 0.6 meV per Cr below parallel spins. Relaxing this order promised next to no gain, so its structure is the one to which the parallel start relaxed. The list leaves out further states, from +0.8 up.", "Without a U, the gap in r²SCAN of a compound with moments on an open d shell can be several times too narrow."]}}